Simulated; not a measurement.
{"formula": "GdNb2N4", "space_group": "Cmcm", "property": "magnetic ground state among collinear orders", "method": {"name": "r²SCAN", "program": "dft", "known_error": "On compounds whose moments are Gd's in our tests, it told rightly whether a magnet has a net moment or is an antiferromagnet in 74 of 88, and gave a net moment to 14 of the 68 antiferromagnets. Its competing phases and elements may have used any of our builds. Put on one zero, their energies agreed within 0.13 meV per atom in nine of ten, but about one magnetic run in fifty ended in another state."}, "notes": ["The moments are spins alone, and a site's is that within a sphere whose radius is about 0.4 of its atom's shortest bond.", "r²SCAN can choose the wrong magnetic order in a metal."], "caution": "Some of these results are doubtful; see the notes after them.", "structure": {"cell": {"a": 3.14, "b": 10.227, "c": 10.352}, "sites": [["Gd", "4c", 0, 0.1151, 0.25], ["Nb", "8f", 0, 0.3706, 0.0668], ["N", "4a", 0, 0, 0], ["N", "4c", 0, 0.4396, 0.25], ["N", "8f", 0, 0.2678, 0.6115]], "relaxed_in": "r²SCAN", "starting_structure": "a guess, made by putting other elements into another crystal's structure, and relaxing or resizing it with learned potentials"}, "values": {"magnetic_order": "ferromagnetic", "kind_of_order_is_decided_in_this_method": false, "net_moment_μB_per_formula_unit": 6.9, "magnetisation_T": 0.97, "site_moments_μB": {"Gd": 6.87}, "spin_polarisation_at_fermi_level_percent": -20, "list_of_orders": [{"order": "parallel spins", "energy_meV_per_magnetic_atom": 0}, {"order": "spins opposed in none of the Gd–Gd pairs at 3.14 Å, all at 5.35 Å and none at 5.69 Å", "energy_meV_per_magnetic_atom": 0.7}, {"order": "spins opposed in none of the Gd–Gd pairs at 3.14 Å, all at 5.35 Å and all at 5.69 Å", "energy_meV_per_magnetic_atom": 1.4}, {"order": "spins opposed in none of the Gd–Gd pairs at 3.14 Å, none at 5.35 Å and all at 5.69 Å", "energy_meV_per_magnetic_atom": 1.7}]}, "ground_state": {"method": "r²SCAN", "program": "dft", "energy_above_hull_meV_per_atom": 0}, "notes_on_the_results": {"notes": ["By their coarse meshes of k-points, the list's energies can be several meV off.", "The polarisation is averaged over about 0.1 eV, and is negative since it favours the minority spin.", "The magnetic order is undecided, since the lowest states are too close to rank with confidence. One of them has opposed spins and no net moment, and the values are for another. The pairs that N bridges at over 140° are Gd–N–Gd at 5.69 Å (180°).", "This is the lowest state found from ten collinear starts. The list's distances and energies, per Gd, are from rougher runs with fewer k-points, on the structure relaxed from parallel spins. With the full k-points, and relaxed only where that promised a gain, the best other state lies 0.9 meV per Gd higher. The list leaves out further states, from +2.3 up."]}}